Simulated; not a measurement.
{"step": "SiH2Br* → SiH2* + Br*", "face": "C54-TiSi₂(131)", "method": "r²SCAN+rVV10 single points in two plane-wave PAW programs, our DFT code and VASP 6.6.1 (at 600 eV, mostly on its GW or hard potentials, with real-space projectors and from a rough start in RPBE), on a saddle and the minima on its two sides, as rev-vdW-DF2 made them from a learned potential's path. They share the slab of 72 atoms, the k-mesh and the smearing. Both values are without spin, so that they can be compared. rev-vdW-DF2 found no moment at the saddle, though r²SCAN may have a lower, magnetic state. The minima needn't be the lowest states of the reactants and products, and a star marks what is adsorbed. This tests the programs, and says nothing of the functional's own error.", "bonded": {"before": "Si to 1 Si and 2 Ti; H to 1 Ti; Br to 1 Ti", "top": "Si to 2 Ti; H to 1 Ti; Br to 1 Ti", "after": "Si to 1 Si and 2 Ti; H to 1 Ti; Br to 1 Ti"}, "top_above_the_minimum_before_it_eV": {"our DFT code": 0.027, "VASP": 0.026, "difference": "0.001 eV, of values near zero"}, "top_above_the_minimum_after_it_eV": {"our DFT code": 0.487, "VASP": 0.499, "difference": "0.012 eV, 2.4% of their mean size"}, "run_times": ["r²SCAN+rVV10 single point on a slab in our DFT code, with a search for lower electronic states, 3 runs (76 atoms): 120 to 283 s each on 16 vCPUs (AMD EPYC, Intel Xeon)."]}